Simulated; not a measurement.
{"material": "Cmc2₁ Si₂N₂O(110) on R-3m B₆O(0001)", "family": "junctions of semiconductors and insulators", "design": {"substrate": "B6O", "film": "Si2N2O", "fit": 1}, "method": "One abrupt interface between two stoichiometric slabs in vacuum, at 0 K, with the film strained to the substrate. Indices are on the axes of each space group's standard setting. Each crystal was relaxed beforehand in r²SCAN+rVV10 in VASP. The learned potential PET-MAD ranked its faces and endings, and with D3 chose the arrangement, and but for magnetic metals and some other magnets set the film's thinning and inner displacements and each slab's far face, which DFT holds as they are. r²SCAN+rVV10 in our DFT code (PAW, 480 eV, dipole correction) relaxed up to 6 Å on each side of the interface, and the same atoms of each slab alone, for up to three pairs of endings. The values are those of the pair with the highest work of separation less the cost of its two cuts, which is the potential's less what the bare slabs gain in DFT. Band edges are those of the unstrained bulk crystals in HSE06, plus any spin–orbit shift from r²SCAN in VASP, lined up by the atoms' potentials in each slab's middle, and followed to the interface along any field there.", "check_against_measurements": {"summary": "The valence offsets were compared with published measurements on 103 pairs, whatever face was measured, and the conduction offsets on 40, many of them derived from measured gaps. They were 0.91 and 0.93 eV off (root mean square). Half of the valence offsets were within 0.38 eV, but 19 missed by over 1 eV, and the worst by 3.9 eV. Sorted afterwards, those with a face that is said to be made neutral by a partly filled plane, or with a warning of a field, did no better than predicting no change, and those with a gap of over 6 eV were about 1.2 eV off. The work and the dipole are unchecked. About a fifth of the library was added after this comparison: most of its magnets, ordered alloys and semimetals, every crystal of over 24 atoms, and those with Pr, Nd or a noble gas.", "properties": {"valence offset": {"bar": "missed, with a mean error in a change of 0.92 eV, against a bar of 0.35 and 1.76 for predicting no change", "least_change_taken_as_resolved": "0.95 eV"}, "conduction offset": {"bar": "missed, with a mean error in a change of 0.70 eV, against a bar of 0.35 and 1.42 for predicting no change", "least_change_taken_as_resolved": "0.95 eV"}}}, "warnings": ["Nothing tests whether the two crystals would react, or whether this interface could be grown. Other faces, endings or oxygen contents can give very different values."], "caution": "Some of these results are doubtful; see the notes after them.", "substrate": {"formula": "B6O", "space_group": "R-3m", "lattice_lengths_A": [5.373, 5.373, 12.259], "face": "(0001)", "cells_in_the_ending": 1, "outer_planes_before_relaxing": "B₃, B₃O at 1.0 Å, B₃O at 1.8 Å, B₃ at 2.8 Å", "hse06_gap_eV": 2.8, "r2scan_rvv10_gap_without_spin_orbit_coupling_eV": 2.11, "spin_orbit_coupling_included": false, "bare_ionisation_energy_eV": 7.45, "bare_electron_affinity_eV": 4.65}, "film": {"formula": "Si2N2O", "space_group": "Cmc2_1", "lattice_lengths_A": [8.874, 5.489, 4.849], "face": "(110)", "cells_in_the_ending": 1, "outer_planes_before_relaxing": "SiN, O at 0.6 Å, N at 1.2 Å, Si₂ at 1.6 Å", "note": "The lattice lengths are the unstrained crystal's, and the bare levels the strained film's.", "hse06_gap_eV": 6.65, "r2scan_rvv10_gap_without_spin_orbit_coupling_eV": 5.54, "spin_orbit_coupling_included": false, "bare_ionisation_energy_eV": 7.86, "bare_electron_affinity_eV": 1.21}, "fit": "2 cells of Si₂N₂O(110) on 2 of B₆O(0001), with [1-10] along [11-20], in 50.0 Å² and 192 atoms; the film is strained by +3.0% and −4.0% in the plane and −0.4% along its normal", "values": {"valence_offset_eV": -0.64, "conduction_offset_eV": 3.21, "work_of_separation_J_per_m2": 2.79, "shortest_distance_across_A": 1.5, "interface_dipole_eV": -0.23, "alignment": "straddling (type I), with the lower conduction edge in B₆O and the higher valence edge in B₆O"}, "standard_errors": {}, "definitions": {"valence_offset_eV": "The film's valence edge less the substrate's.", "conduction_offset_eV": "The film's conduction edge less the substrate's.", "work_of_separation_J_per_m2": "The energy to part the interface into two relaxed slabs, with the film still strained.", "shortest_distance_across_A": "The shortest distance between an atom of the substrate and one of the film.", "interface_dipole_eV": "How far joining raises the film's levels against the substrate's, from where a common vacuum level puts them."}, "search": ["the learned potential PET-MAD, with D3's dispersion, relaxed 32 placings, and has a work of separation of 3.28 J/m² for this one", "B₆O ends, before relaxing and in one cell of its face, in B₃, B₃O at 1.0 Å, B₃O at 1.8 Å, B₃ at 2.8 Å", "Si₂N₂O ends, before relaxing and in one cell of its face, in SiN, O at 0.6 Å, N at 1.2 Å, Si₂ at 1.6 Å"], "other_endings": [], "bonding": "shortest distance across 1.50 Å (N–B, the film's atom first); contacts within 1.17 times their covalent radii and 0.7 Å of both atoms' shortest: N–B 4.0 per nm² at 1.50–1.54 Å, Si–B 4.0 per nm² at 1.93–1.98 Å", "structure": {"cell_A": [[5.373, 0.0, 0.0], [0.0, 9.306, 0.0], [0.0, 0.0, 48.0]], "symbols": "B B B O B B B B B B O B B B B B B O B B B B B B O B B B B B B O B B B B B B O B B B B B B O B B B B B B O B B B B B B O B B B B B B O B B B B B B O B B B B B B O B B B B B B O B B B B B B O B B B B B B O B B B B B B O B B B N Si O N Si Si N O Si N N Si O N Si Si N O Si N N Si O N Si Si N O Si N N Si O N Si Si N O Si N N Si O N Si Si N O Si N N Si O N Si Si N O Si N N Si O N Si Si N O Si N N Si O N Si Si N O Si N", "substrate_atoms": 112, "positions_from_the_learned_potential_A": [[2.69, 2.49, 7.44], [1.87, 1.08, 7.44], [3.5, 1.08, 7.43], [0.0, 3.1, 8.18], [0.0, 4.55, 8.39], [4.12, 2.38, 8.39], [1.26, 2.38, 8.39], [2.69, 3.2, 9.05], [1.26, 0.73, 9.05], [4.12, 0.73, 9.05], [0.0, 0.0, 9.34], [2.69, 0.53, 10.08], [3.57, 2.06, 10.08], [1.8, 2.06, 10.08], [0.0, 4.13, 11.39], [4.48, 2.59, 11.39], [0.89, 2.59, 11.39], [0.0, 0.0, 12.22], [0.0, 1.47, 12.45], [1.41, 3.92, 12.45], [3.96, 3.92, 12.45], [2.69, 0.08, 13.09], [3.96, 2.29, 13.09], [1.41, 2.29, 13.09], [2.69, 1.55, 13.32], [0.0, 2.07, 14.15], [0.89, 3.62, 14.15], [4.48, 3.62, 14.15], [0.0, 1.03, 15.48], [1.8, 4.14, 15.48], [3.58, 4.14, 15.48], [2.69, 1.55, 16.31], [2.69, 3.02, 16.53], [1.41, 0.82, 16.53], [3.96, 0.82, 16.53], [0.0, 1.63, 17.18], [1.27, 3.84, 17.18], [4.1, 3.84, 17.18], [0.0, 3.1, 17.41], [2.67, 3.62, 18.22], [0.88, 0.51, 18.27], [4.47, 0.5, 18.22], [2.67, 2.57, 19.51], [1.8, 1.03, 19.62], [3.57, 1.02, 19.52], [0.02, 3.12, 20.33], [5.34, 4.58, 20.62], [4.12, 2.38, 20.47], [1.27, 2.38, 20.63], [2.68, 3.21, 21.15], [1.32, 0.74, 21.39], [4.17, 0.74, 21.16], [0.04, 0.02, 21.51], [2.92, 0.57, 22.4], [3.66, 2.09, 22.07], [1.96, 2.09, 22.37], [0.0, 7.15, 7.44], [4.56, 5.73, 7.44], [0.81, 5.73, 7.43], [2.69, 7.76, 8.18], [2.69, 9.21, 8.39], [1.43, 7.03, 8.39], [3.94, 7.03, 8.39], [5.37, 7.86, 9.05], [3.94, 5.38, 9.05], [1.43, 5.38, 9.05], [2.69, 4.65, 9.34], [0.0, 5.19, 10.08], [0.88, 6.71, 10.08], [4.49, 6.71, 10.08], [2.69, 8.78, 11.39], [1.8, 7.24, 11.39], [3.58, 7.24, 11.39], [2.69, 4.65, 12.22], [2.69, 6.12, 12.45], [4.1, 8.57, 12.45], [1.27, 8.57, 12.45], [0.0, 4.73, 13.09], [1.27, 6.94, 13.09], [4.1, 6.94, 13.09], [0.0, 6.2, 13.32], [2.69, 6.73, 14.15], [3.58, 8.27, 14.15], [1.8, 8.27, 14.15], [2.69, 5.68, 15.48], [4.48, 8.79, 15.48], [0.89, 8.79, 15.48], [0.0, 6.2, 16.31], [0.0, 7.68, 16.53], [4.1, 5.47, 16.53], [1.27, 5.47, 16.53], [2.69, 6.28, 17.18], [3.96, 8.49, 17.18], [1.41, 8.49, 17.18], [2.69, 7.75, 17.41], [0.01, 8.28, 18.23], [3.58, 5.16, 18.22], [1.8, 5.17, 18.26], [0.01, 7.25, 19.54], [4.48, 5.7, 19.52], [0.88, 5.7, 19.59], [2.67, 7.77, 20.37], [2.72, 9.23, 20.65], [1.4, 7.03, 20.64], [3.96, 7.05, 20.51], [0.02, 7.86, 21.24], [3.9, 5.43, 21.14], [1.36, 5.37, 21.32], [2.65, 4.67, 21.46], [5.13, 5.22, 22.37], [0.81, 6.68, 22.39], [4.38, 6.78, 22.17], [5.11, 6.91, 40.57], [0.14, 5.42, 40.12], [1.63, 4.84, 40.0], [4.3, 4.55, 39.34], [4.53, 2.87, 39.12], [2.79, 5.23, 38.88], [2.99, 6.89, 38.59], [0.29, 7.27, 37.93], [1.83, 2.9, 37.48], [2.22, 4.55, 37.41], [2.06, 6.88, 35.91], [2.44, 5.23, 35.85], [3.96, 4.95, 35.35], [1.28, 4.55, 34.76], [1.52, 2.9, 34.43], [5.15, 5.22, 34.26], [0.01, 6.88, 33.93], [2.71, 7.28, 33.34], [4.23, 2.9, 32.83], [4.63, 4.55, 32.77], [4.43, 6.87, 31.27], [4.83, 5.23, 31.21], [0.99, 4.95, 30.7], [3.68, 4.55, 30.11], [3.92, 2.9, 29.78], [2.17, 5.22, 29.61], [2.41, 6.88, 29.29], [5.1, 7.28, 28.7], [1.26, 2.9, 28.2], [1.64, 4.55, 28.14], [1.49, 6.91, 26.59], [1.85, 5.24, 26.61], [3.3, 4.79, 26.03], [0.68, 4.58, 25.58], [0.85, 2.92, 25.19], [4.55, 5.25, 25.11], [4.48, 6.95, 24.97], [1.62, 7.1, 23.74], [3.82, 3.0, 23.66], [4.48, 4.53, 23.56], [5.11, 2.25, 40.57], [0.14, 0.76, 40.12], [1.63, 0.19, 40.0], [4.3, 9.2, 39.34], [4.53, 7.52, 39.12], [2.79, 0.57, 38.88], [2.99, 2.23, 38.59], [0.29, 2.62, 37.93], [1.83, 7.55, 37.48], [2.22, 9.21, 37.41], [2.06, 2.23, 35.91], [2.44, 0.58, 35.85], [3.96, 0.3, 35.35], [1.28, 9.2, 34.76], [1.52, 7.55, 34.43], [5.15, 0.57, 34.26], [0.01, 2.22, 33.93], [2.71, 2.63, 33.34], [4.23, 7.55, 32.83], [4.63, 9.2, 32.77], [4.43, 2.22, 31.27], [4.83, 0.57, 31.21], [0.99, 0.3, 30.7], [3.68, 9.2, 30.11], [3.92, 7.55, 29.78], [2.17, 0.57, 29.61], [2.41, 2.22, 29.29], [5.1, 2.63, 28.7], [1.25, 7.56, 28.21], [1.55, 9.22, 28.14], [1.5, 2.23, 26.6], [1.78, 0.56, 26.58], [3.34, 0.24, 26.27], [0.6, 9.22, 25.41], [0.7, 7.55, 25.2], [4.36, 0.55, 25.05], [4.68, 2.23, 24.89], [1.95, 2.75, 23.83], [3.41, 7.52, 23.67], [3.42, 9.22, 23.7]], "relaxed_positions_A": [[2.69, 2.49, 7.44], [1.87, 1.08, 7.44], [3.5, 1.08, 7.43], [0.0, 3.1, 8.18], [0.0, 4.55, 8.39], [4.12, 2.38, 8.39], [1.26, 2.38, 8.39], [2.69, 3.2, 9.05], [1.26, 0.73, 9.05], [4.12, 0.73, 9.05], [0.0, 0.0, 9.34], [2.69, 0.53, 10.08], [3.57, 2.06, 10.08], [1.8, 2.06, 10.08], [0.0, 4.13, 11.39], [4.48, 2.59, 11.39], [0.89, 2.59, 11.39], [0.0, 0.0, 12.22], [0.0, 1.47, 12.45], [1.41, 3.92, 12.45], [3.96, 3.92, 12.45], [2.69, 0.08, 13.09], [3.96, 2.29, 13.09], [1.41, 2.29, 13.09], [2.69, 1.55, 13.32], [0.0, 2.07, 14.15], [0.89, 3.62, 14.15], [4.48, 3.62, 14.15], [0.0, 1.03, 15.48], [1.8, 4.14, 15.48], [3.58, 4.14, 15.48], [2.69, 1.55, 16.31], [2.69, 3.02, 16.53], [1.41, 0.82, 16.53], [3.96, 0.82, 16.53], [0.0, 1.63, 17.18], [1.27, 3.84, 17.18], [4.1, 3.84, 17.18], [0.0, 3.1, 17.41], [2.68, 3.62, 18.22], [0.9, 0.5, 18.25], [4.48, 0.51, 18.24], [2.7, 2.59, 19.54], [1.81, 1.03, 19.59], [3.59, 1.05, 19.57], [0.03, 3.13, 20.36], [5.34, 4.59, 20.69], [4.13, 2.41, 20.55], [1.3, 2.36, 20.62], [2.68, 3.21, 21.22], [1.33, 0.73, 21.33], [4.18, 0.8, 21.24], [0.05, 0.03, 21.47], [3.04, 0.63, 22.58], [3.66, 2.18, 22.2], [1.93, 2.02, 22.23], [0.0, 7.15, 7.44], [4.56, 5.73, 7.44], [0.81, 5.73, 7.43], [2.69, 7.76, 8.18], [2.69, 9.21, 8.39], [1.43, 7.03, 8.39], [3.94, 7.03, 8.39], [5.37, 7.86, 9.05], [3.94, 5.38, 9.05], [1.43, 5.38, 9.05], [2.69, 4.65, 9.34], [0.0, 5.19, 10.08], [0.88, 6.71, 10.08], [4.49, 6.71, 10.08], [2.69, 8.78, 11.39], [1.8, 7.24, 11.39], [3.58, 7.24, 11.39], [2.69, 4.65, 12.22], [2.69, 6.12, 12.45], [4.1, 8.57, 12.45], [1.27, 8.57, 12.45], [0.0, 4.73, 13.09], [1.27, 6.94, 13.09], [4.1, 6.94, 13.09], [0.0, 6.2, 13.32], [2.69, 6.73, 14.15], [3.58, 8.27, 14.15], [1.8, 8.27, 14.15], [2.69, 5.68, 15.48], [4.48, 8.79, 15.48], [0.89, 8.79, 15.48], [0.0, 6.2, 16.31], [0.0, 7.68, 16.53], [4.1, 5.47, 16.53], [1.27, 5.47, 16.53], [2.69, 6.28, 17.18], [3.96, 8.49, 17.18], [1.41, 8.49, 17.18], [2.69, 7.75, 17.41], [0.0, 8.28, 18.22], [3.57, 5.16, 18.24], [1.79, 5.16, 18.25], [-0.01, 7.24, 19.54], [4.47, 5.7, 19.57], [0.88, 5.69, 19.59], [2.66, 7.79, 20.37], [2.73, 9.24, 20.72], [1.38, 7.03, 20.63], [3.93, 7.06, 20.56], [-0.02, 7.87, 21.22], [3.89, 5.45, 21.24], [1.36, 5.4, 21.33], [2.65, 4.69, 21.5], [5.16, 5.27, 22.46], [0.75, 6.72, 22.23], [4.39, 6.83, 22.23], [5.33, 7.04, 40.92], [0.35, 5.55, 40.47], [1.84, 4.97, 40.35], [4.51, 4.68, 39.69], [4.74, 3.0, 39.47], [3.0, 5.36, 39.23], [3.2, 7.02, 38.94], [0.5, 7.4, 38.28], [2.04, 3.03, 37.83], [2.43, 4.69, 37.76], [2.27, 7.01, 36.26], [2.65, 5.36, 36.2], [4.17, 5.08, 35.7], [1.49, 4.68, 35.11], [1.73, 3.03, 34.78], [5.36, 5.36, 34.61], [0.22, 7.01, 34.28], [2.92, 7.41, 33.69], [4.44, 3.03, 33.18], [4.84, 4.68, 33.12], [4.64, 7.01, 31.62], [5.05, 5.36, 31.56], [1.2, 5.08, 31.05], [3.89, 4.68, 30.46], [4.13, 3.03, 30.13], [2.39, 5.36, 29.97], [2.62, 7.01, 29.64], [5.32, 7.41, 29.05], [1.47, 3.03, 28.54], [1.9, 4.68, 28.47], [1.67, 7.02, 26.98], [2.07, 5.37, 26.91], [3.54, 5.02, 26.27], [0.87, 4.69, 25.9], [1.17, 3.06, 25.5], [4.8, 5.37, 25.3], [4.88, 7.06, 25.09], [2.18, 7.17, 24.4], [4.0, 3.09, 23.87], [4.66, 4.65, 23.73], [5.33, 2.39, 40.92], [0.35, 0.9, 40.47], [1.84, 0.32, 40.35], [4.51, 9.33, 39.69], [4.74, 7.66, 39.47], [3.0, 0.71, 39.23], [3.2, 2.37, 38.94], [0.5, 2.75, 38.28], [2.04, 7.68, 37.83], [2.43, 9.34, 37.76], [2.27, 2.36, 36.26], [2.65, 0.71, 36.2], [4.17, 0.43, 35.7], [1.49, 9.34, 35.11], [1.73, 7.69, 34.78], [5.36, 0.7, 34.61], [0.22, 2.36, 34.28], [2.92, 2.76, 33.69], [4.44, 7.68, 33.18], [4.84, 9.33, 33.12], [4.64, 2.35, 31.62], [5.05, 0.71, 31.56], [1.2, 0.43, 31.05], [3.89, 9.34, 30.46], [4.13, 7.69, 30.13], [2.39, 0.7, 29.97], [2.62, 2.36, 29.64], [5.32, 2.76, 29.05], [1.46, 7.69, 28.55], [1.84, 9.34, 28.47], [1.64, 2.34, 26.98], [2.0, 0.69, 26.88], [3.55, 0.45, 26.43], [0.84, 9.32, 25.73], [1.06, 7.66, 25.51], [4.64, 0.68, 25.23], [5.08, 2.31, 24.95], [2.46, 2.99, 24.5], [3.69, 7.62, 23.91], [3.72, 9.33, 23.82]], "largest_force_eV_per_A": 0.022}, "notes_on_the_results": {"warnings": ["The slab of B₆O carries a field, by which its levels are put 0.31 eV higher at the interface than in its middle. The values are less sure for that.", "Alone, the slab of B₆O has states deep in its gap, as a face that isn't fully reconstructed does. Its bare levels, the dipole and the work may therefore be far from a real surface's.", "The joined cell has next to no gap in r²SCAN, so the offsets depend on how the states there are filled."]}, "run_times": ["structure search with the learned potential PET-MAD and D3 (192 atoms): 647 s on 16 vCPUs (AMD EPYC).", "r²SCAN+rVV10 potentials and edges of a bulk crystal in our DFT code, 2 runs (10 to 14 atoms): 4 to 12 s each on 16 vCPUs (AMD EPYC).", "HSE06 band edges of a bulk crystal in our DFT code, 2 runs (10 to 14 atoms): 7 to 8 s each on 16 vCPUs (AMD EPYC, Intel Xeon).", "r²SCAN+rVV10 relaxation of a slab in our DFT code, 4 runs (80 to 192 atoms): 89 to 1,568 s each on 16 vCPUs (AMD EPYC, Intel Xeon).", "r²SCAN+rVV10 single point of a slab in our DFT code, 3 runs (80 to 192 atoms): 20 to 68 s each on 16 vCPUs (AMD EPYC, Intel Xeon)."]}